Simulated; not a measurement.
{"formula": "GeF3", "space_group": "P4_2/mcm", "property": "effective masses", "method": {"name": "r²SCAN without spin–orbit coupling or phonons, as the bare bands' conductivity masses, averaged over each edge's carriers at 300 K", "program": "The DFT code and BoltzTraP2 26.3.1", "known_error": "In our tests against HSE06 with spin–orbit coupling, r²SCAN's mean masses were 8% off for the electrons of 12 semiconductors and 13% off for the holes of nine, which were mostly too light."}, "notes": ["A carrier's mass is the harmonic mean over directions.", "The distance to the next band is the least at one k-point, among the states within 0.1 eV of the edge.", "The remaining notes are on the crystal's structure and ground state.", "The gap of a halide in r²SCAN is typically 25 to 35% too narrow, by our tests."], "caution": "The crystal's structure or ground state is in some doubt; see the notes after the results.", "structure": {"cell": {"a": 4.68, "c": 8.794}, "sites": [["Ge", "2a", 0, 0, 0], ["Ge", "2d", 0.5, 0.5, 0.25], ["F", "4i", 0.2709, 0.2709, 0], ["F", "8o", 0.1969, 0.1969, 0.3564]], "relaxed_in": "r²SCAN", "starting_structure": "a guess, made by putting other elements into another crystal's structure, and relaxing or resizing it with learned potentials"}, "values": {"electron_mass_mₑ": 0.66, "electron_density_of_states_mass_mₑ": 1.0, "effective_density_of_conduction_states_at_300_K_per_cm3": 2.6e+19, "conduction_bottom_at": "X", "distance_to_the_next_conduction_band_eV": 0.82, "hole_mass_mₑ": 1.1, "hole_masses_by_direction_mₑ": {"in the ab plane": 1.1, "along c": 1.4}, "hole_density_of_states_mass_mₑ": 1.9, "effective_density_of_valence_states_at_300_K_per_cm3": 6.6e+19, "valence_top_at": "X", "distance_to_the_next_valence_band_eV": 0.44}, "ground_state": {"method": "r²SCAN", "program": "dft", "energy_above_hull_meV_per_atom": 52, "magnetic_order": "none"}, "notes_on_the_results": {"notes": ["The remaining notes are on the crystal's structure and ground state.", "Another structure of this formula, one built by analogy in space group Fm-3m, lies 18 meV per atom below the crystal."]}, "run_times": {"this_property": ["r²SCAN single point with band energies (16 atoms, 75 k-points, bands at 40 k-points): 9 s on 4 vCPUs (AMD EPYC).", "r²SCAN single point with band energies, 4 runs (16 atoms, 75 k-points): from 6 s (bands at 218 k-points) to 12 s (bands at 320 k-points) on 16 vCPUs (AMD EPYC), summing to 39 s.", "BoltzTraP2, band interpolation and Boltzmann transport (16 atoms, 3 bands, 401 irreducible k-points): 4 s on 4 vCPUs (AMD EPYC).", "Together these used 11 vCPU-minutes."]}}